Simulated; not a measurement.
{"subject": "Segregation of H to the Σ9 (114)[1-10] symmetric tilt boundary of Rh (fcc)", "series": ["Guests at the Σ9 (114)[1-10] symmetric tilt boundary of Rh (fcc), in which the guest changes", "H at the grain boundaries of Rh (fcc), in which the boundary changes", "H at the Σ9 (114)[1-10] symmetric tilt boundary of fcc metals, in which the host changes"], "method": "Plane-wave PAW r²SCAN, at a cutoff of 510 eV, with no spin–orbit coupling, zero-point energy or entropy. The periodic cell has 216 sites and one guest for every 1.23 nm² of the boundary, 10.7 Å from its images. Its size is fixed, and its second boundary, whose atoms are held, is 12.3 Å away. The learned potential PET-MAD proposed forms at the boundary from 64 starts. r²SCAN relaxed 7 of those forms, mostly the likeliest to be lowest. The perfect crystal, in a cell of 108 sites, was searched likewise. The starts had the guest both on sites and in holes, and an atom that it replaces goes to the perfect crystal. A guest beside a vacancy wasn't tried, and a large one may lie lower there. Relaxations ran to 0.015 eV/Å, looser than the program's default, on 4 k-points with a Gaussian smearing of 0.25 eV. Each energy is a single point on 20 k-points, at a smearing of 0.15 eV, with a search for lower electronic states, extrapolated to no smearing. In those the program solves a few k-points and interpolates to the rest, which isn't its default, and the search's trials take a coarser mesh. The other cells' meshes are about as dense. The other methods are such single points on r²SCAN's lowest structures, scaled to their own volume of Rh: PBEsol (480 eV, lengths × 0.9943) and RPBE (480 eV, lengths × 1.0142). Neighbours are an element's atoms up to 1.25 times as far as its nearest. A segregation energy is a form's energy less that of the guest's lowest form in the perfect crystal, so a negative one means that the boundary binds it. Whether the guest would dissolve or precipitate isn't tested.", "known_errors": "In our tests on 14 cases in metals, twice the area moved the lowest segregation energy by 0.04 eV on average (6% of the mean size, and at most 0.20 eV), and the change in the work of separation by 0.05 eV on average (5% of the mean size, and at most 0.39 eV). Harder searches on other potentials found a form over 0.05 eV lower, in the bulk or at the boundary, in none of 40 random cases, and on the faces in 1 of 40.", "lab_check": "This sort missed its lab check, of segregation energies in metals. Differences between guests' enthalpies in one metal were off by 0.43 eV, or 139% of their measured size. The median of three of our higher-energy boundaries stood for a polycrystal. Ours is the lowest site's energy at 0 K, while a measurement is made hot, and averages over many sites.", "clean_boundary": {"method": "r²SCAN", "crystal": "fcc", "sigma": 9, "disorientation_deg": 38.94, "energy_J_m2": 1.258, "excess_volume_A": 0.16, "work_of_separation_J_m2": 4.35, "roomiest_hole_radius_A": 2.01, "roomiest_hole_radius_in_the_bulk_A": 1.9, "repeat_in_coincidence_cells": 1, "found_by": "A search of 1,774 trials on interatomic potentials, ranked by the learned PET-MAD, varied the grains' slide, the boundary's number of atoms and its repeat, at the crystal's composition. r²SCAN relaxed the lowest candidates, and this is the lowest of those that ended soundly, or the simplest that ties with it. Another form lies within 3% of its energy."}, "in_the_perfect_crystal": [{"form": "interstitial", "r²SCAN": {"nearest_site_of_the_clean_cell_A": 1.9, "guest_to_neighbours_A": {"Rh": [1.94, 1.94, 1.94, 1.94, 1.94, 1.94]}, "guest_Voronoi_volume_A3": 7.3, "largest_move_of_the_host_A": 0.04, "guest_Bader_charge_e": -0.1}}, {"form": "interstitial", "r²SCAN": {"nearest_site_of_the_clean_cell_A": 1.64, "guest_to_neighbours_A": {"Rh": [1.74, 1.74, 1.74, 1.74]}, "guest_Voronoi_volume_A3": 8.3, "largest_move_of_the_host_A": 0.1, "guest_Bader_charge_e": -0.18, "above_the_lowest_eV": 0.24}}], "at_the_boundary": [{"form": "interstitial, 2.0 Å from the plane", "such_places_per_nm2": 6.53, "r²SCAN": {"nearest_site_of_the_clean_cell_A": 1.76, "guest_to_neighbours_A": {"Rh": [1.82, 1.82, 2.0, 2.01, 2.16, 2.16]}, "guest_Voronoi_volume_A3": 8.0, "largest_move_of_the_host_A": 0.07, "guest_Bader_charge_e": -0.12, "segregation_energy_eV": -0.21}}, {"form": "interstitial, 1.1 Å from the plane", "such_places_per_nm2": 6.53, "r²SCAN": {"nearest_site_of_the_clean_cell_A": 1.74, "guest_to_neighbours_A": {"Rh": [1.81, 1.81, 1.89, 2.04]}, "guest_Voronoi_volume_A3": 8.5, "largest_move_of_the_host_A": 0.08, "guest_Bader_charge_e": -0.14, "segregation_energy_eV": -0.21}}, {"form": "interstitial, 3.1 Å from the plane", "such_places_per_nm2": 6.53, "r²SCAN": {"nearest_site_of_the_clean_cell_A": 1.63, "guest_to_neighbours_A": {"Rh": [1.77, 1.77, 1.83, 1.85]}, "guest_Voronoi_volume_A3": 9.1, "largest_move_of_the_host_A": 0.17, "guest_Bader_charge_e": -0.16, "segregation_energy_eV": -0.21}}, {"form": "interstitial, 2.5 Å from the plane", "such_places_per_nm2": 6.53, "r²SCAN": {"nearest_site_of_the_clean_cell_A": 1.75, "guest_to_neighbours_A": {"Rh": [1.82, 1.82, 1.91, 2.15, 2.15, 2.21]}, "guest_Voronoi_volume_A3": 8.1, "largest_move_of_the_host_A": 0.09, "guest_Bader_charge_e": -0.11, "segregation_energy_eV": -0.21}}, {"form": "interstitial, on the plane", "such_places_per_nm2": 6.53, "r²SCAN": {"nearest_site_of_the_clean_cell_A": 1.73, "guest_to_neighbours_A": {"Rh": [1.81, 1.91, 1.91, 1.96, 2.15, 2.15]}, "guest_Voronoi_volume_A3": 7.9, "largest_move_of_the_host_A": 0.1, "guest_Bader_charge_e": -0.13, "segregation_energy_eV": -0.01}}, {"form": "interstitial, 1.5 Å from the plane", "such_places_per_nm2": 6.53, "r²SCAN": {"nearest_site_of_the_clean_cell_A": 1.84, "guest_to_neighbours_A": {"Rh": [1.88, 1.88, 1.93, 1.93, 1.94]}, "guest_Voronoi_volume_A3": 7.9, "largest_move_of_the_host_A": 0.04, "guest_Bader_charge_e": -0.11, "segregation_energy_eV": 0.01}}], "lowest_form": {"segregation_energy_eV": {"r²SCAN": -0.21, "PBEsol": -0.2, "RPBE": -0.18}, "agreement": "The methods agree on the sign. In r²SCAN, PBEsol and RPBE the boundary binds the guest. They span 0.03 eV, or 14% of the largest."}, "cohesion": {"method": "The cell is parted at the weakest cut that was found for the clean boundary (others may be as weak) by 13 Å of vacuum, with a dipole correction, and relaxed. The change in the work of separation is the guest's energy on the faces less that in its lowest form at the boundary (Rice and Wang's measure), so a positive one strengthens it and a negative one embrittles it. This is ideal brittle parting, with no plasticity, and it matters only as far as the guest gathers there. r²SCAN relaxed 10 of the potential's forms on the faces.", "lab_check": "This sort passed its lab check, of the sign of a guest's effect on cohesion in metals. Most of those measurements are loose, and the size of the change is unchecked.", "doubts": ["Some of these results are doubtful; see the notes after them."], "with_the_guest_in_its_lowest_form_on_or_just_under_either_face": {"form": "added, 1.1 Å beyond the outermost plane of a face", "r²SCAN": {"guest_to_neighbours_A": {"Rh": [1.75, 1.75]}, "largest_move_of_the_host_A": 0.03, "guest_Bader_charge_e": -0.21, "change_in_work_function_eV": 0.13, "segregation_energy_eV": -0.94}, "change_in_work_of_separation_eV_per_guest": {"r²SCAN": -0.73, "PBEsol": -0.65, "RPBE": -0.65}, "at_this_coverage": {"r²SCAN": {"J_m2": -0.1, "percent_of_the_clean_work": -2.2}}, "agreement": "The methods agree on the sign. In r²SCAN, PBEsol and RPBE it lowers the work of separation of the boundary. They span 0.08 eV, or 11% of the largest."}, "with_the_guest_left_where_that_cut_finds_it": {"form": "added, 0.4 Å beneath the outermost plane of a face, though open to the vacuum", "r²SCAN": {"guest_to_neighbours_A": {"Rh": [1.8, 1.85, 1.85]}, "largest_move_of_the_host_A": 0.07, "guest_Bader_charge_e": -0.19, "change_in_work_function_eV": 0.01, "segregation_energy_eV": -0.91}, "change_in_work_of_separation_eV_per_guest": {"r²SCAN": -0.7, "PBEsol": -0.64, "RPBE": -0.61}, "at_this_coverage": {"r²SCAN": {"J_m2": -0.09, "percent_of_the_clean_work": -2.1}}, "agreement": "The methods agree on the sign. In r²SCAN, PBEsol and RPBE it lowers the work of this parting, which isn't the easiest. They span 0.09 eV, or 13% of the largest."}, "notes_on_the_results": {"doubts": ["In r²SCAN, on the faces, the cell without the guest is magnetic, which may be an artefact.", "So its faces are metastable, and the value of a guest that disturbs them is unsure by up to about 0.5 eV."]}}, "structure": {"about": "The lowest form at the boundary, relaxed in r²SCAN, in Å, from the guest outwards. The boundary is normal to z.", "cell": [[10.75, 0.0, 0.0], [5.375, 11.402, 0.0], [0.0, 0.0, 24.504]], "atoms": "H 0.00 0.00 0.00; Rh -1.39 -1.17 -0.21; Rh 1.39 -1.17 -0.21; Rh 0.00 0.76 -1.85; Rh 0.00 0.18 2.00; Rh 1.36 1.65 0.31; Rh -1.36 1.65 0.31; Rh 0.00 -1.73 -2.65; Rh 2.70 0.74 -1.83; Rh -2.70 0.74 -1.83; Rh 2.70 0.16 1.97; Rh -2.70 0.16 1.97; Rh 0.00 -3.34 0.95; Rh 0.00 3.35 -1.17; Rh 1.34 -1.97 2.69; Rh -1.35 -1.97 2.69; Rh 0.00 3.73 1.37; Rh 1.34 -3.63 -1.35; Rh -1.34 -3.63 -1.35; Rh 2.69 -1.72 -2.63; Rh -2.69 -1.72 -2.63; Rh 1.34 2.39 3.11; Rh -1.35 2.39 3.11; Rh -4.04 -1.11 -0.20; Rh 4.04 -1.11 -0.20; Rh 1.35 0.15 -4.11; Rh -1.35 0.15 -4.11; Rh 4.03 1.63 0.30; Rh -4.03 1.63 0.30; Rh 2.69 -3.33 0.95; Rh -2.69 -3.33 0.95; Rh 1.34 2.63 -3.31; Rh -1.35 2.63 -3.31; Rh 2.69 3.34 -1.17; Rh -2.69 3.34 -1.17; Rh 1.35 0.09 4.27; Rh -1.35 0.09 4.27; Rh 2.69 3.73 1.37; Rh -2.69 3.73 1.37; Rh 4.03 -1.98 2.68; Rh -4.03 -1.98 2.68; Rh 0.00 -4.07 3.75; Rh 0.00 -4.22 -3.61; Rh -4.03 -3.62 -1.35; Rh 1.34 -2.32 -4.90; Rh -1.35 -2.32 -4.90; Rh 4.03 2.38 3.11; Rh -4.03 2.38 3.11; Rh 0.00 -5.63 -0.22; Rh 5.37 0.74 -1.82; Rh 5.37 0.16 1.96; Rh 4.03 0.15 -4.11; Rh -4.03 0.15 -4.11; Rh 0.00 2.09 5.40; Rh 4.03 2.63 -3.31; Rh -4.03 2.63 -3.31; Rh 4.03 0.08 4.27; Rh -4.03 0.08 4.27; Rh 1.34 -2.35 5.22; Rh -1.34 -2.35 5.22; Rh 1.34 5.24 -2.42; Rh -1.34 5.24 -2.42; Rh 0.00 2.03 -5.58; Rh 1.34 -5.54 2.09; Rh -1.34 -5.54 2.09; Rh 2.69 -4.07 3.75; Rh -2.69 -4.07 3.75; Rh 2.69 -4.22 -3.60; Rh -2.69 -4.22 -3.60; Rh -5.38 -1.72 -2.63; Rh 2.69 -5.62 -0.22; Rh -2.69 -5.62 -0.22; Rh 0.00 4.59 4.25; Rh 2.69 2.09 5.40; Rh -2.69 2.09 5.40; Rh -5.38 -3.32 0.94; Rh 0.00 -0.43 -6.39; Rh 5.37 3.34 -1.17; Rh 0.00 4.53 -4.60; Rh 0.00 -0.46 6.47; Rh 2.69 2.03 -5.58; Rh -2.69 2.03 -5.58; Rh 5.37 3.72 1.37; Rh 4.03 -2.32 -4.90; Rh -4.03 -2.32 -4.90; Rh -2.69 4.59 4.25; Rh 2.69 4.59 4.25; Rh 2.69 -0.43 -6.39; Rh -2.69 -0.43 -6.39; Rh 2.69 4.53 -4.60; Rh -2.69 4.53 -4.60; Rh 4.03 -2.36 5.22; Rh -4.03 -2.36 5.22; Rh 2.69 -0.46 6.47; Rh -2.69 -0.46 6.47; Rh 4.03 5.24 -2.42; Rh -4.03 -5.54 2.09; Rh 0.00 -3.04 -7.03; Rh -5.38 -4.07 3.75; Rh 1.34 -4.93 -5.79; Rh -1.34 -4.93 -5.79; Rh -5.38 -4.22 -3.60; Rh -6.72 -3.62 -1.35; Rh -5.37 -5.62 -0.21; Rh -1.34 -4.96 5.87; Rh 1.34 -4.96 5.87; Rh 1.34 3.98 6.68; Rh -1.35 3.98 6.68; Rh 5.37 2.09 5.40; Rh 1.34 1.48 7.65; Rh -1.34 1.48 7.65; Rh 0.00 -3.07 7.35; Rh 5.37 2.03 -5.58; Rh 1.34 3.93 -6.86; Rh -1.34 3.93 -6.86; Rh 2.69 -3.04 -7.03; Rh -2.69 -3.04 -7.03; Rh 1.34 1.43 -8.01; Rh -1.35 1.43 -8.01; Rh 5.37 4.59 4.25; Rh -5.38 -0.43 -6.39; Rh 5.37 4.53 -4.60; Rh 2.69 -3.07 7.35; Rh -2.69 -3.07 7.35; Rh -5.38 -0.46 6.47; Rh -4.03 -4.93 -5.79; Rh -4.03 -4.96 5.87; Rh 1.34 -1.32 -8.50; Rh -1.34 -1.32 -8.50; Rh 4.03 3.98 6.68; Rh 4.03 1.48 7.65; Rh -4.03 1.48 7.65; Rh 1.34 -1.17 8.65; Rh -1.35 -1.17 8.65; Rh 6.72 5.24 -2.42; Rh 4.03 3.93 -6.86; Rh -6.72 -5.54 2.09; Rh 4.03 1.43 -8.00; Rh -4.03 1.43 -8.00; Rh -5.38 -3.04 -7.03; Rh 4.03 -1.32 -8.50; Rh -4.03 -1.32 -8.50; Rh 0.00 3.38 8.95; Rh -5.38 -3.07 7.35; Rh 4.03 -1.17 8.65; Rh -4.03 -1.17 8.65; Rh 0.00 -5.47 -7.99; Rh 0.00 3.63 -9.15; Rh 0.00 -5.54 8.15; Rh 0.00 0.77 9.83; Rh 2.69 3.38 8.95; Rh -2.69 3.38 8.95; Rh 2.69 -5.47 -7.99; Rh -2.69 -5.47 -7.99; Rh -6.72 -4.93 -5.79; Rh 0.00 -3.42 -9.57; Rh 0.00 0.15 -10.17; Rh 2.69 3.63 -9.15; Rh -2.69 3.63 -9.15; Rh -6.72 -4.96 5.87; Rh 2.69 -5.55 8.15; Rh -2.69 -5.55 8.15; Rh 2.69 0.77 9.83; Rh -2.69 0.77 9.83; Rh 6.72 3.98 6.68; Rh 6.72 3.93 -6.86; Rh 1.34 -3.67 9.63; Rh -1.34 -3.67 9.63; Rh 2.69 -3.42 -9.57; Rh -2.69 -3.42 -9.57; Rh 2.69 0.15 -10.17; Rh -2.69 0.15 -10.17; Rh 5.37 3.38 8.95; Rh 0.00 -1.78 10.90; Rh -4.03 -3.67 9.63; Rh -5.38 -5.47 -7.99; Rh 1.34 2.29 -10.89; Rh -1.34 2.29 -10.89; Rh 5.37 3.63 -9.15; Rh -5.38 -5.55 8.15; Rh 5.37 0.77 9.83; Rh 2.69 -1.78 10.90; Rh -2.69 -1.78 10.90; Rh 1.34 2.66 11.08; Rh -1.35 2.66 11.08; Rh -5.38 -3.42 -9.57; Rh 5.37 0.15 -10.17; Rh 1.34 -2.07 -11.31; Rh -1.34 -2.07 -11.31; Rh 1.34 5.27 10.43; Rh -1.35 5.27 10.43; Rh 1.34 -5.55 -10.29; Rh -1.34 -5.55 -10.29; Rh 4.03 2.29 -10.89; Rh -4.03 2.29 -10.89; Rh 4.03 2.67 11.08; Rh -4.03 2.67 11.08; Rh 1.34 0.23 12.04; Rh -1.35 0.23 12.04; Rh 4.03 -2.07 -11.31; Rh -4.03 -2.07 -11.31; Rh -5.38 -1.78 10.90; Rh -6.72 -3.67 9.63; Rh 4.03 5.27 10.43; Rh -4.03 -5.55 -10.29; Rh 4.03 0.23 12.04; Rh -4.03 0.23 12.04; Rh 0.00 4.38 -11.96; Rh 0.00 -4.28 12.05; Rh 2.69 4.38 -11.96; Rh -2.69 4.38 -11.96; Rh 2.69 -4.28 12.05; Rh -2.69 -4.28 12.05; Rh 6.72 5.27 10.43; Rh -6.72 -5.55 -10.29; Rh 5.37 4.38 -11.96; Rh -5.38 -4.28 12.05"}, "run_times": ["relaxations with the learned potential PET-MAD, which propose the guest's sites, 3 runs (108 to 216 atoms): 84 to 599 s each on 16 vCPUs (AMD EPYC).", "r²SCAN relaxation, 4 runs (108 to 109 atoms): 135 to 240 s each on 8 vCPUs (AMD EPYC).", "r²SCAN single point, with a search for lower electronic states, in the DFT code, 6 runs (108 to 217 atoms): 35 to 381 s each on one H200.", "r²SCAN single point, with a search for lower electronic states, in the DFT code (109 atoms): 37 s on one H100.", "PBEsol stresses of the perfect crystal, for its lattice, in the DFT code (1 atoms): 6 s on 16 vCPUs (AMD EPYC).", "PBEsol single point, with a search for lower electronic states, in the DFT code, 2 runs (108 to 109 atoms): 25 to 26 s each on one H100.", "RPBE stresses of the perfect crystal, for its lattice, in the DFT code (1 atoms): 5 s on 16 vCPUs (AMD EPYC).", "RPBE single point, with a search for lower electronic states, in the DFT code, 7 runs (108 to 217 atoms): 22 to 90 s each on one H200.", "r²SCAN relaxation, 13 runs (216 to 217 atoms): 14 to 120 s each on one H200.", "r²SCAN relaxation, 8 runs (216 to 217 atoms): 290 to 702 s each on 16 vCPUs (AMD EPYC, Intel Xeon).", "r²SCAN single point, with a search for lower electronic states, in the DFT code, 7 runs (216 to 217 atoms): 1,679 to 2,235 s each on 32 vCPUs (AMD EPYC, Intel Xeon).", "PBEsol single point, with a search for lower electronic states, in the DFT code, 5 runs (216 to 217 atoms): 47 to 77 s each on one H200."]}